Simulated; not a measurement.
{"material": "Fd-3m La₂Hf₂O₇(110) on R-3c LaAlO₃(10-14)", "family": "junctions of semiconductors and insulators", "design": {"substrate": "LaAlO3", "film": "La2Hf2O7", "fit": 1}, "method": "One abrupt interface between two stoichiometric slabs in vacuum, at 0 K, with the film strained to the substrate. Indices are on the axes of each space group's standard setting. Each crystal was relaxed beforehand in r²SCAN+rVV10 in VASP. The learned potential PET-MAD ranked its faces and endings, and with D3 chose the arrangement, and but for magnetic metals and some other magnets set the film's thinning and inner displacements and each slab's far face, which DFT holds as they are. r²SCAN+rVV10 in our DFT code (PAW, 480 eV, dipole correction) relaxed up to 6 Å on each side of the interface, and the same atoms of each slab alone, for up to three pairs of endings. The values are those of the pair with the highest work of separation less the cost of its two cuts, which is the potential's less what the bare slabs gain in DFT. Band edges are those of the unstrained bulk crystals in HSE06, plus any spin–orbit shift from r²SCAN in VASP, lined up by the atoms' potentials in each slab's middle, and followed to the interface along any field there.", "check_against_measurements": {"summary": "The valence offsets were compared with published measurements on 103 pairs, whatever face was measured, and the conduction offsets on 40, many of them derived from measured gaps. They were 0.91 and 0.93 eV off (root mean square). Half of the valence offsets were within 0.38 eV, but 19 missed by over 1 eV, and the worst by 3.9 eV. Sorted afterwards, those with a face that is said to be made neutral by a partly filled plane, or with a warning of a field, did no better than predicting no change, and those with a gap of over 6 eV were about 1.2 eV off. The work and the dipole are unchecked. About a fifth of the library was added after this comparison: most of its magnets, ordered alloys and semimetals, every crystal of over 24 atoms, and those with Pr, Nd or a noble gas.", "properties": {"valence offset": {"bar": "missed, with a mean error in a change of 0.92 eV, against a bar of 0.35 and 1.76 for predicting no change", "least_change_taken_as_resolved": "0.95 eV"}, "conduction offset": {"bar": "missed, with a mean error in a change of 0.70 eV, against a bar of 0.35 and 1.42 for predicting no change", "least_change_taken_as_resolved": "0.95 eV"}}}, "known_limit": "Our DFT code often warns that a k-mesh, which is shifted off Γ, lacks the crystal's symmetry. For 107 bulk crystals with that warning, the HSE06 gaps were within 0.1 eV of VASP's. Its effect on the slabs is untested.", "warnings": ["Nothing tests how far the two crystals would react in time, or whether this interface could be grown. Other faces, endings or oxygen contents can give very different values."], "caution": "Some of these results are doubtful; see the notes after them.", "substrate": {"formula": "LaAlO3", "space_group": "R-3c", "lattice_lengths_A": [5.35, 5.35, 13.066], "face": "(10-14)", "cells_in_the_ending": 1, "outer_planes_before_relaxing": "O₂, La₂Al₂O₂ at 1.4 Å, O₄ at 2.7 Å (the cut goes through a plane of O₄, and leaves it partly filled, with O₂)", "on_the_relaxed_bare_face": "each element's outermost atom lies at a depth of 0.0 Å for O, 0.9 Å for La and 1.1 Å for Al", "hse06_gap_eV": 5.24, "r2scan_rvv10_gap_without_spin_orbit_coupling_eV": 4.34, "spin_orbit_coupling_included": true, "bare_ionisation_energy_eV": 7.46, "bare_electron_affinity_eV": 2.21}, "film": {"formula": "La2Hf2O7", "space_group": "Fd-3m", "lattice_lengths_A": [10.736, 10.736, 10.736], "face": "(110)", "cells_in_the_ending": 1, "outer_planes_before_relaxing": "O₂, LaHf at 0.3 Å, O₂ at 0.7 Å, La₂Hf₂O₆ at 2.2 Å (the cut goes through a plane of O₄, and leaves it partly filled, with O₂)", "on_the_relaxed_bare_face": "each element's outermost atom lies at a depth of 0.0 Å for O, 0.2 Å for La and 0.3 Å for Hf", "note": "The lattice lengths are the unstrained crystal's, and the bare levels the strained film's.", "hse06_gap_eV": 5.9, "r2scan_rvv10_gap_without_spin_orbit_coupling_eV": 4.76, "spin_orbit_coupling_included": true, "bare_ionisation_energy_eV": 6.66, "bare_electron_affinity_eV": 0.76}, "fit": "1 cell of La₂Hf₂O₇(110) on 2 of LaAlO₃(10-14), with [1-10] along [20-2-1], in 80.9 Å² and 250 atoms; the film is strained by −0.4% and −0.4% in the plane and +0.4% along its normal", "values": {"valence_offset_eV": 0.12, "conduction_offset_eV": 0.78, "work_of_separation_J_per_m2": 1.04, "shortest_distance_across_A": 2.04, "interface_dipole_eV": -0.67, "alignment": "between types I and II, as the two valence edges are nearly level"}, "standard_errors": {}, "definitions": {"valence_offset_eV": "The film's valence edge less the substrate's.", "conduction_offset_eV": "The film's conduction edge less the substrate's.", "work_of_separation_J_per_m2": "The energy to part the interface into two relaxed slabs, with the film still strained.", "shortest_distance_across_A": "The shortest distance between an atom of the substrate and one of the film.", "interface_dipole_eV": "How far joining raises the film's levels against the substrate's, from where a common vacuum level puts them."}, "search": ["the learned potential PET-MAD, with D3's dispersion, relaxed 32 placings of 3 pairs of endings, and has a work of separation of 1.08 J/m² for this one", "LaAlO₃ ends, before relaxing and in one cell of its face, in O₂, La₂Al₂O₂ at 1.4 Å, O₄ at 2.7 Å (the cut goes through a plane of O₄, and leaves it partly filled, with O₂)", "La₂Hf₂O₇ ends, before relaxing and in one cell of its face, in O₂, LaHf at 0.3 Å, O₂ at 0.7 Å, La₂Hf₂O₆ at 2.2 Å (the cut goes through a plane of O₄, and leaves it partly filled, with O₂)"], "other_endings": ["in the same DFT with LaAlO₃ ending in another arrangement of the same planes, which ranks 0.13 J/m² behind: valence offset +0.39 eV, conduction offset +1.05 eV, dipole −0.61 eV and work of separation 0.86 J/m², with a bare ionisation energy of 7.66 eV for LaAlO₃ and Hf–O nearest across (its joined cell's furthest atom, of O, moved 0.62 Å)", "in the same DFT with LaAlO₃ ending in O₂, La₂Al₂O₂ at 1.3 Å, O₄ at 2.6 Å (the cut goes through a plane of O₄, and leaves it partly filled, with O₂), which ranks 0.14 J/m² behind: valence offset +0.10 eV, conduction offset +0.76 eV, dipole −0.78 eV and work of separation 0.74 J/m², with a bare ionisation energy of 7.55 eV for LaAlO₃ and Hf–O nearest across (its joined cell's furthest atom, of O, moved 0.41 Å)"], "bonding": "shortest distance across 2.04 Å (Hf–O, the film's atom first); contacts within 1.17 times their covalent radii and 0.7 Å of both atoms' shortest: Hf–O 1.2 per nm² at 2.04 Å, La–O 1.2 per nm² at 2.28 Å, O–La 2.5 per nm² at 2.41–2.46 Å", "structure": {"cell_A": [[0.0, 7.558, 0.0], [-10.699, 0.0, 0.0], [0.0, 0.0, 53.76]], "symbols": "O O La La Al Al O O O O O O La La Al Al O O O O O O La La Al Al O O O O O O La La Al Al O O O O O O La La Al Al O O O O O O La La Al Al O O O O O O La La Al Al O O O O O O La La Al Al O O O O O O La La Al Al O O O O O O La La Al Al O O O O O O La La Al Al O O O O O O La La Al Al O O O O O O La La Al Al O O O O O O La La Al Al O O O O O O La Hf O O La La Hf Hf O O O O O O O O O O La La Hf Hf O O O O La La Hf Hf O O O O O O O O O O La La Hf Hf O O O O La La Hf Hf O O O O O O O O O O La La Hf Hf O O O O La La Hf Hf O O O O O O O O O O La La Hf Hf O O O O La La Hf Hf O O O O O O O O La Hf O O", "substrate_atoms": 140, "positions_from_the_learned_potential_A": [[-1.02, 3.74, 7.21], [-1.03, 7.54, 7.26], [-0.08, 5.64, 8.18], [-0.06, 1.87, 8.22], [-2.51, 3.74, 8.3], [-2.53, 7.55, 8.33], [-2.75, 5.64, 8.18], [-2.87, 1.87, 8.12], [-4.1, 7.49, 9.4], [-1.42, 3.67, 9.73], [-4.04, 3.79, 9.48], [-1.48, 0.05, 9.8], [-2.7, 1.88, 10.97], [-2.7, 5.63, 10.92], [-10.69, 7.54, 10.92], [-0.01, 3.75, 10.92], [-5.22, 1.86, 10.94], [-0.09, 5.65, 10.9], [-1.34, 3.67, 12.28], [-3.92, 7.44, 12.16], [-1.23, 0.06, 12.38], [-4.02, 3.85, 12.26], [-0.0, 5.65, 13.6], [-0.0, 1.87, 13.6], [-2.67, 3.76, 13.6], [-2.67, 7.54, 13.6], [-2.52, 5.65, 13.6], [-2.83, 1.87, 13.6], [-4.09, 7.43, 14.86], [-1.26, 3.65, 14.86], [-3.94, 3.87, 15.01], [-1.41, 0.09, 15.01], [-2.67, 1.88, 16.27], [-2.67, 5.65, 16.27], [-0.0, 7.54, 16.27], [-0.0, 3.76, 16.27], [-5.2, 1.88, 16.27], [-0.15, 5.65, 16.27], [-1.41, 3.66, 17.52], [-3.94, 7.44, 17.52], [-1.26, 0.1, 17.68], [-4.09, 3.87, 17.68], [-0.0, 5.66, 18.93], [-0.0, 1.88, 18.93], [-2.67, 3.77, 18.93], [-2.67, 7.55, 18.93], [-2.52, 5.66, 18.93], [-2.83, 1.88, 18.93], [-4.02, 7.46, 20.26], [-1.22, 3.69, 20.14], [-3.91, 3.86, 20.36], [-1.34, 0.07, 20.27], [-2.7, 1.87, 21.53], [-2.68, 5.68, 21.57], [-5.37, 7.55, 21.6], [-5.36, 3.78, 21.6], [-5.25, 1.88, 21.58], [-0.07, 5.66, 21.62], [-1.51, 3.7, 22.68], [-4.09, 7.51, 23.03], [-1.42, 0.08, 22.82], [-4.16, 3.82, 23.09], [-5.43, 5.67, 24.38], [-5.42, 1.89, 24.34], [-2.61, 3.77, 24.06], [-2.61, 0.01, 24.12], [-2.79, 5.65, 24.28], [-2.91, 1.9, 24.33], [-1.21, 3.76, 25.25], [-1.32, 0.01, 25.36], [-6.37, 3.74, 7.21], [-6.38, 7.54, 7.26], [-5.43, 5.64, 8.18], [-5.41, 1.87, 8.22], [-7.86, 3.74, 8.3], [-7.88, 7.55, 8.33], [-8.1, 5.64, 8.18], [-8.22, 1.87, 8.12], [-9.45, 7.49, 9.4], [-6.76, 3.67, 9.73], [-9.39, 3.79, 9.48], [-6.83, 0.05, 9.8], [-8.05, 1.88, 10.97], [-8.05, 5.63, 10.92], [-5.34, 7.54, 10.92], [-5.36, 3.75, 10.92], [-10.57, 1.86, 10.94], [-5.44, 5.65, 10.9], [-6.69, 3.67, 12.28], [-9.26, 7.44, 12.16], [-6.58, 0.06, 12.38], [-9.37, 3.85, 12.26], [-5.35, 5.65, 13.6], [-5.35, 1.87, 13.6], [-8.02, 3.76, 13.6], [-8.02, 7.54, 13.6], [-7.87, 5.65, 13.6], [-8.17, 1.87, 13.6], [-9.44, 7.43, 14.86], [-6.61, 3.65, 14.86], [-9.29, 3.87, 15.01], [-6.76, 0.09, 15.01], [-8.02, 1.88, 16.27], [-8.02, 5.65, 16.27], [-5.35, 7.54, 16.27], [-5.35, 3.76, 16.27], [-10.55, 1.88, 16.27], [-5.5, 5.65, 16.27], [-6.76, 3.66, 17.52], [-9.29, 7.44, 17.52], [-6.61, 0.1, 17.68], [-9.44, 3.87, 17.68], [-5.35, 5.66, 18.93], [-5.35, 1.88, 18.93], [-8.02, 3.77, 18.93], [-8.02, 7.55, 18.93], [-7.87, 5.66, 18.93], [-8.17, 1.88, 18.93], [-9.36, 7.46, 20.3], [-6.58, 3.69, 20.14], [-9.25, 3.86, 20.41], [-6.69, 0.08, 20.25], [-8.05, 1.87, 21.56], [-8.05, 5.69, 21.61], [-0.01, 0.0, 21.64], [-10.7, 3.77, 21.64], [-10.55, 1.89, 21.6], [-5.45, 5.66, 21.6], [-6.87, 3.71, 22.71], [-9.45, 7.52, 23.17], [-6.79, 0.07, 22.79], [-9.53, 3.81, 23.26], [-10.69, 5.69, 24.54], [-10.68, 1.86, 24.49], [-7.87, 3.76, 24.21], [-7.85, 0.01, 24.23], [-8.07, 5.67, 24.34], [-8.17, 1.88, 24.39], [-6.38, 3.77, 25.27], [-6.37, 0.01, 25.32], [-10.69, 5.86, 46.54], [-10.68, 1.67, 46.55], [-1.46, 3.78, 46.34], [-1.1, 7.55, 46.2], [-2.62, 1.46, 45.98], [-2.62, 6.08, 45.98], [-9.28, 1.91, 44.57], [-9.28, 5.63, 44.56], [-3.82, 1.79, 44.39], [-3.82, 5.76, 44.38], [-0.2, 3.77, 44.51], [-8.09, 7.55, 44.44], [-4.76, 7.55, 44.47], [-3.41, 3.77, 44.75], [-0.42, 7.55, 44.38], [-7.76, 3.77, 44.46], [-2.58, 1.57, 42.88], [-5.3, 2.23, 43.0], [-5.3, 5.32, 42.99], [-2.58, 5.97, 42.88], [-6.65, 7.56, 42.7], [-1.13, 3.77, 42.46], [-1.21, 7.55, 42.48], [-6.69, 3.77, 42.68], [-10.66, 5.98, 42.19], [-7.97, 5.32, 42.19], [-7.96, 2.22, 42.18], [-10.66, 1.56, 42.19], [-3.95, 5.66, 40.66], [-3.95, 1.88, 40.66], [-9.3, 5.66, 40.66], [-9.3, 1.88, 40.66], [-5.3, 7.55, 40.66], [-2.61, 3.77, 40.66], [-10.17, 3.77, 40.65], [-8.44, 7.55, 40.66], [-5.77, 3.77, 40.66], [-2.13, 7.55, 40.66], [-7.96, 5.33, 39.09], [-10.64, 6.0, 39.09], [-10.64, 1.55, 39.09], [-7.97, 2.22, 39.09], [-1.28, 3.77, 38.75], [-6.63, 7.55, 38.75], [-6.62, 3.77, 38.75], [-1.28, 7.55, 38.75], [-5.29, 2.21, 38.41], [-2.61, 1.55, 38.41], [-2.62, 6.0, 38.41], [-5.28, 5.32, 38.41], [-9.3, 1.88, 36.84], [-9.3, 5.66, 36.85], [-3.95, 1.88, 36.85], [-3.95, 5.66, 36.84], [-10.64, 3.77, 36.85], [-7.96, 7.55, 36.85], [-4.82, 7.55, 36.84], [-3.09, 3.77, 36.85], [-0.42, 7.55, 36.85], [-7.48, 3.77, 36.85], [-2.61, 1.55, 35.28], [-5.29, 2.22, 35.28], [-5.29, 5.33, 35.28], [-2.62, 6.0, 35.28], [-6.63, 7.55, 34.94], [-1.28, 3.77, 34.94], [-1.28, 7.55, 34.94], [-6.63, 3.77, 34.94], [-10.64, 5.99, 34.6], [-7.96, 5.33, 34.6], [-7.97, 2.22, 34.6], [-10.63, 1.54, 34.6], [-4.04, 5.62, 33.03], [-4.03, 1.9, 33.05], [-9.25, 5.67, 33.05], [-9.26, 1.86, 33.05], [-5.33, 7.55, 33.01], [-2.63, 3.76, 33.06], [-10.15, 3.77, 33.06], [-8.44, 7.55, 33.07], [-5.79, 3.77, 33.02], [-2.14, 7.55, 33.02], [-7.97, 5.33, 31.49], [-10.64, 6.0, 31.52], [-10.64, 1.54, 31.52], [-7.97, 2.21, 31.5], [-1.09, 3.77, 31.3], [-6.66, 7.55, 30.97], [-6.72, 3.77, 30.98], [-1.21, 7.55, 31.17], [-5.33, 2.2, 30.76], [-2.58, 1.62, 30.8], [-2.58, 5.92, 30.79], [-5.33, 5.34, 30.76], [-9.3, 1.9, 29.11], [-9.3, 5.65, 29.13], [-3.89, 1.79, 29.34], [-3.88, 5.75, 29.33], [-0.13, 3.77, 29.25], [-8.09, 7.55, 29.24], [-4.8, 7.55, 29.22], [-3.72, 3.77, 28.85], [-0.38, 7.55, 29.27], [-7.76, 3.77, 29.23], [-2.61, 1.47, 27.79], [-2.6, 6.06, 27.78], [-1.61, 3.75, 27.47], [-1.19, 7.55, 27.39], [-10.58, 5.87, 26.98], [-10.59, 1.69, 27.0]], "relaxed_positions_A": [[-1.02, 3.74, 7.21], [-1.03, 7.54, 7.26], [-0.08, 5.64, 8.18], [-0.06, 1.87, 8.22], [-2.51, 3.74, 8.3], [-2.53, 7.55, 8.33], [-2.75, 5.64, 8.18], [-2.87, 1.87, 8.12], [-4.1, 7.49, 9.4], [-1.42, 3.67, 9.73], [-4.04, 3.79, 9.48], [-1.48, 0.05, 9.8], [-2.7, 1.88, 10.97], [-2.7, 5.63, 10.92], [-10.69, 7.54, 10.92], [-0.01, 3.75, 10.92], [-5.22, 1.86, 10.94], [-0.09, 5.65, 10.9], [-1.34, 3.67, 12.28], [-3.92, 7.44, 12.16], [-1.23, 0.06, 12.38], [-4.02, 3.85, 12.26], [0.0, 5.65, 13.6], [0.0, 1.87, 13.6], [-2.67, 3.76, 13.6], [-2.67, 7.54, 13.6], [-2.52, 5.65, 13.6], [-2.83, 1.87, 13.6], [-4.09, 7.43, 14.86], [-1.26, 3.65, 14.86], [-3.94, 3.87, 15.01], [-1.41, 0.09, 15.01], [-2.67, 1.88, 16.27], [-2.67, 5.65, 16.27], [0.0, 7.54, 16.27], [0.0, 3.76, 16.27], [-5.2, 1.88, 16.27], [-0.15, 5.65, 16.27], [-1.41, 3.66, 17.52], [-3.94, 7.44, 17.52], [-1.26, 0.1, 17.68], [-4.09, 3.87, 17.68], [0.0, 5.66, 18.93], [0.0, 1.88, 18.93], [-2.67, 3.77, 18.93], [-2.67, 7.55, 18.93], [-2.52, 5.66, 18.93], [-2.83, 1.88, 18.93], [-4.02, 7.46, 20.27], [-1.21, 3.69, 20.14], [-3.91, 3.87, 20.37], [-1.34, 0.08, 20.27], [-2.7, 1.87, 21.55], [-2.68, 5.68, 21.59], [-5.38, 7.55, 21.6], [-5.36, 3.78, 21.6], [-5.24, 1.89, 21.59], [-0.07, 5.66, 21.63], [-1.52, 3.7, 22.68], [-4.09, 7.51, 23.04], [-1.42, 0.09, 22.83], [-4.17, 3.83, 23.1], [-5.42, 5.67, 24.39], [-5.42, 1.89, 24.34], [-2.61, 3.77, 24.07], [-2.62, 0.01, 24.13], [-2.8, 5.65, 24.29], [-2.93, 1.9, 24.33], [-1.22, 3.76, 25.25], [-1.33, 0.01, 25.37], [-6.37, 3.74, 7.21], [-6.38, 7.54, 7.26], [-5.43, 5.64, 8.18], [-5.41, 1.87, 8.22], [-7.86, 3.74, 8.3], [-7.88, 7.55, 8.33], [-8.1, 5.64, 8.18], [-8.22, 1.87, 8.12], [-9.45, 7.49, 9.4], [-6.76, 3.67, 9.73], [-9.39, 3.79, 9.48], [-6.83, 0.05, 9.8], [-8.05, 1.88, 10.97], [-8.05, 5.63, 10.92], [-5.34, 7.54, 10.92], [-5.36, 3.75, 10.92], [-10.57, 1.86, 10.94], [-5.44, 5.65, 10.9], [-6.69, 3.67, 12.28], [-9.26, 7.44, 12.16], [-6.58, 0.06, 12.38], [-9.37, 3.85, 12.26], [-5.35, 5.65, 13.6], [-5.35, 1.87, 13.6], [-8.02, 3.76, 13.6], [-8.02, 7.54, 13.6], [-7.87, 5.65, 13.6], [-8.17, 1.87, 13.6], [-9.44, 7.43, 14.86], [-6.61, 3.65, 14.86], [-9.29, 3.87, 15.01], [-6.76, 0.09, 15.01], [-8.02, 1.88, 16.27], [-8.02, 5.65, 16.27], [-5.35, 7.54, 16.27], [-5.35, 3.76, 16.27], [-10.55, 1.88, 16.27], [-5.5, 5.65, 16.27], [-6.76, 3.66, 17.52], [-9.29, 7.44, 17.52], [-6.61, 0.1, 17.68], [-9.44, 3.87, 17.68], [-5.35, 5.66, 18.93], [-5.35, 1.88, 18.93], [-8.02, 3.77, 18.93], [-8.02, 7.55, 18.93], [-7.87, 5.66, 18.93], [-8.17, 1.88, 18.93], [-9.36, 7.46, 20.31], [-6.58, 3.68, 20.14], [-9.25, 3.87, 20.42], [-6.7, 0.09, 20.26], [-8.06, 1.87, 21.57], [-8.06, 5.69, 21.62], [-0.01, 0.0, 21.65], [-10.7, 3.77, 21.65], [-10.56, 1.89, 21.6], [-5.46, 5.66, 21.61], [-6.87, 3.71, 22.73], [-9.45, 7.52, 23.18], [-6.8, 0.07, 22.8], [-9.53, 3.81, 23.27], [-10.69, 5.69, 24.56], [-10.68, 1.86, 24.52], [-7.88, 3.77, 24.22], [-7.85, 0.01, 24.25], [-8.07, 5.67, 24.35], [-8.17, 1.88, 24.4], [-6.39, 3.77, 25.29], [-6.37, 0.01, 25.33], [-10.66, 5.86, 46.56], [-10.66, 1.67, 46.56], [-1.43, 3.78, 46.36], [-1.08, 7.55, 46.21], [-2.59, 1.46, 46.0], [-2.6, 6.08, 46.0], [-9.26, 1.91, 44.59], [-9.26, 5.63, 44.58], [-3.8, 1.79, 44.4], [-3.8, 5.76, 44.4], [-0.18, 3.77, 44.53], [-8.07, 7.55, 44.45], [-4.73, 7.55, 44.49], [-3.38, 3.77, 44.77], [-0.4, 7.55, 44.4], [-7.74, 3.77, 44.48], [-2.56, 1.57, 42.9], [-5.28, 2.23, 43.01], [-5.28, 5.32, 43.01], [-2.56, 5.97, 42.9], [-6.62, 7.56, 42.72], [-1.1, 3.77, 42.48], [-1.19, 7.55, 42.5], [-6.67, 3.77, 42.7], [-10.63, 5.98, 42.21], [-7.94, 5.32, 42.2], [-7.94, 2.22, 42.2], [-10.63, 1.56, 42.21], [-3.93, 5.66, 40.67], [-3.93, 1.88, 40.67], [-9.27, 5.66, 40.67], [-9.28, 1.88, 40.67], [-5.27, 7.55, 40.67], [-2.58, 3.77, 40.67], [-10.14, 3.77, 40.67], [-8.41, 7.55, 40.68], [-5.74, 3.77, 40.67], [-2.11, 7.55, 40.67], [-7.94, 5.33, 39.11], [-10.61, 6.0, 39.11], [-10.61, 1.55, 39.11], [-7.94, 2.22, 39.11], [-1.25, 3.77, 38.77], [-6.6, 7.55, 38.77], [-6.6, 3.77, 38.77], [-1.25, 7.55, 38.77], [-5.26, 2.21, 38.43], [-2.59, 1.55, 38.43], [-2.59, 6.0, 38.43], [-5.26, 5.32, 38.43], [-9.28, 1.88, 36.86], [-9.28, 5.66, 36.86], [-3.93, 1.88, 36.86], [-3.93, 5.66, 36.86], [-10.62, 3.77, 36.86], [-7.93, 7.55, 36.86], [-4.79, 7.55, 36.86], [-3.06, 3.77, 36.87], [-0.39, 7.55, 36.86], [-7.46, 3.77, 36.86], [-2.59, 1.55, 35.3], [-5.26, 2.22, 35.3], [-5.26, 5.33, 35.3], [-2.59, 6.0, 35.3], [-6.6, 7.55, 34.96], [-1.25, 3.77, 34.96], [-1.25, 7.55, 34.96], [-6.6, 3.77, 34.96], [-10.61, 5.99, 34.62], [-7.94, 5.33, 34.62], [-7.94, 2.22, 34.62], [-10.61, 1.54, 34.62], [-4.01, 5.63, 33.06], [-4.0, 1.9, 33.07], [-9.23, 5.68, 33.07], [-9.23, 1.86, 33.06], [-5.3, 7.55, 33.02], [-2.6, 3.77, 33.06], [-10.12, 3.77, 33.07], [-8.41, 7.55, 33.08], [-5.77, 3.77, 33.03], [-2.11, 7.55, 33.03], [-7.94, 5.33, 31.5], [-10.61, 6.0, 31.52], [-10.61, 1.54, 31.52], [-7.94, 2.22, 31.5], [-1.05, 3.77, 31.31], [-6.64, 7.55, 31.0], [-6.69, 3.77, 31.0], [-1.18, 7.55, 31.18], [-5.3, 2.2, 30.78], [-2.55, 1.62, 30.8], [-2.55, 5.92, 30.8], [-5.3, 5.34, 30.78], [-9.26, 1.9, 29.11], [-9.26, 5.65, 29.13], [-3.87, 1.79, 29.36], [-3.86, 5.75, 29.36], [-0.1, 3.77, 29.25], [-8.05, 7.55, 29.24], [-4.76, 7.55, 29.22], [-3.7, 3.77, 28.85], [-0.35, 7.55, 29.27], [-7.72, 3.77, 29.23], [-2.57, 1.47, 27.82], [-2.56, 6.07, 27.81], [-1.59, 3.76, 27.49], [-1.16, 7.56, 27.41], [-10.56, 5.87, 26.96], [-10.57, 1.69, 26.98]], "largest_force_eV_per_A": 0.075}, "notes_on_the_results": {"warnings": ["LaAlO₃'s bare levels, and so the dipole, are those of its partly filled plane, and may be far from a real surface's. So may the line-up, where the crystals hardly bond.", "La₂Hf₂O₇'s bare levels, and so the dipole, are those of its partly filled plane, and may be far from a real surface's. So may the line-up, where the crystals hardly bond."]}, "run_times": ["structure search with the learned potential PET-MAD and D3 (250 atoms): 895 s on 16 vCPUs (AMD EPYC).", "r²SCAN+rVV10 potentials and edges of a bulk crystal in our DFT code, 2 runs (10 to 22 atoms): 9 s each on 16 vCPUs (AMD EPYC, Intel Xeon).", "HSE06 band edges of a bulk crystal in our DFT code (10 atoms): 6 s on 16 vCPUs (AMD EPYC).", "HSE06 band edges of a bulk crystal in our DFT code (22 atoms): 20 s on 60 vCPUs (AMD EPYC).", "r²SCAN+rVV10 relaxation of a slab in our DFT code, 7 runs (110 to 250 atoms): 75 to 1,077 s each on 16 vCPUs (AMD EPYC, Intel Xeon).", "r²SCAN+rVV10 single point of a slab in our DFT code, 7 runs (110 to 250 atoms): 69 to 1,264 s each on 16 vCPUs (AMD EPYC, Intel Xeon)."]}